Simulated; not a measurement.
{"material": "Pnma NdScO₃(001) on Pnma SrSnO₃(001)", "family": "junctions of semiconductors and insulators", "design": {"substrate": "SrSnO3", "film": "NdScO3", "fit": 1}, "method": "One abrupt interface between two stoichiometric slabs in vacuum, at 0 K, with the film strained to the substrate. Indices are on the axes of each space group's standard setting. Each crystal was relaxed beforehand in r²SCAN+rVV10 in VASP. The learned potential PET-MAD ranked its faces and endings, and with D3 chose the arrangement, and but for magnetic metals and some other magnets set the film's thinning and inner displacements and each slab's far face, which DFT holds as they are. r²SCAN+rVV10 in our DFT code (PAW, 480 eV, dipole correction) relaxed up to 6 Å on each side of the interface, and the same atoms of each slab alone, for up to three pairs of endings. The values are those of the pair with the highest work of separation less the cost of its two cuts, which is the potential's less what the bare slabs gain in DFT. Band edges are those of the unstrained bulk crystals in HSE06, plus any spin–orbit shift from r²SCAN in VASP, lined up by the atoms' potentials in each slab's middle, and followed to the interface along any field there.", "check_against_measurements": {"summary": "The valence offsets were compared with published measurements on 103 pairs, whatever face was measured, and the conduction offsets on 40, many of them derived from measured gaps. They were 0.91 and 0.93 eV off (root mean square). Half of the valence offsets were within 0.38 eV, but 19 missed by over 1 eV, and the worst by 3.9 eV. Sorted afterwards, those with a face that is said to be made neutral by a partly filled plane, or with a warning of a field, did no better than predicting no change, and those with a gap of over 6 eV were about 1.2 eV off. The work and the dipole are unchecked. About a fifth of the library was added after this comparison: most of its magnets, ordered alloys and semimetals, every crystal of over 24 atoms, and those with Pr, Nd or a noble gas.", "properties": {"valence offset": {"bar": "missed, with a mean error in a change of 0.92 eV, against a bar of 0.35 and 1.76 for predicting no change", "least_change_taken_as_resolved": "0.95 eV"}, "conduction offset": {"bar": "missed, with a mean error in a change of 0.70 eV, against a bar of 0.35 and 1.42 for predicting no change", "least_change_taken_as_resolved": "0.95 eV"}}}, "warnings": ["The 4f electrons of Nd are held in the core, as for a trivalent atom, by pslibrary's PAW files with an added f projector that was set by agreement with VASP.", "In real NdScO₃, 4f levels can lie inside this gap, which may then be narrower by half an eV or more, and neither code has them.", "Nothing tests how far the two crystals would react in time, or whether this interface could be grown. Other faces, endings or oxygen contents can give very different values."], "substrate": {"formula": "SrSnO3", "space_group": "Pnma", "lattice_lengths_A": [5.719, 8.081, 5.718], "face": "(001)", "cells_in_the_ending": 1, "outer_planes_before_relaxing": "O₂, O at 0.9 Å, Sr₂Sn₂ at 1.2 Å, O at 1.6 Å", "on_the_relaxed_bare_face": "each element's outermost atom lies at a depth of 0.0 Å for O, 0.7 Å for Sr and 1.1 Å for Sn", "hse06_gap_eV": 3.57, "r2scan_rvv10_gap_without_spin_orbit_coupling_eV": 2.65, "spin_orbit_coupling_included": true, "bare_ionisation_energy_eV": 7.52, "bare_electron_affinity_eV": 3.95}, "film": {"formula": "NdScO3", "space_group": "Pnma", "lattice_lengths_A": [5.796, 8.004, 5.571], "face": "(001)", "cells_in_the_ending": 1, "outer_planes_before_relaxing": "O₂, O at 0.5 Å, Nd₂Sc₂ at 1.1 Å, O at 1.7 Å", "on_the_relaxed_bare_face": "each element's outermost atom lies at a depth of 0.0 Å for O, 0.6 Å for Nd and 0.8 Å for Sc", "note": "The lattice lengths are the unstrained crystal's, and the bare levels the strained film's.", "hse06_gap_eV": 6.12, "r2scan_rvv10_gap_without_spin_orbit_coupling_eV": 4.91, "spin_orbit_coupling_included": true, "bare_ionisation_energy_eV": 6.51, "bare_electron_affinity_eV": 0.39}, "fit": "1 cell of NdScO₃(001) on 1 of SrSnO₃(001), with [100] along [100], in 46.2 Å² and 140 atoms; the film is strained by +1.0% and −1.3% in the plane and +0.1% along its normal", "values": {"valence_offset_eV": 0.5, "conduction_offset_eV": 3.04, "work_of_separation_J_per_m2": 3.3, "shortest_distance_across_A": 2.06, "interface_dipole_eV": -0.51, "alignment": "staggered (type II), with the lower conduction edge in SrSnO₃ and the higher valence edge in NdScO₃"}, "standard_errors": {"work_of_separation_J_per_m2": 0.08, "valence_offset_eV": 0.03, "conduction_offset_eV": 0.03, "interface_dipole_eV": 0.18, "shortest_distance_across_A": 0.01}, "definitions": {"valence_offset_eV": "The film's valence edge less the substrate's.", "conduction_offset_eV": "The film's conduction edge less the substrate's.", "work_of_separation_J_per_m2": "The energy to part the interface into two relaxed slabs, with the film still strained.", "shortest_distance_across_A": "The shortest distance between an atom of the substrate and one of the film.", "interface_dipole_eV": "How far joining raises the film's levels against the substrate's, from where a common vacuum level puts them.", "standard_errors": "Rough allowances for tied endings, a field in a slab, charge in r²SCAN's bands or a semimetal's gap on the k-mesh. They aren't statistical, and leave out the method's own error."}, "search": ["the learned potential PET-MAD, with D3's dispersion, relaxed 32 placings of 2 pairs of endings, and has a work of separation of 3.32 J/m² for this one", "SrSnO₃ ends, before relaxing and in one cell of its face, in O₂, O at 0.9 Å, Sr₂Sn₂ at 1.2 Å, O at 1.6 Å", "NdScO₃ ends, before relaxing and in one cell of its face, in O₂, O at 0.5 Å, Nd₂Sc₂ at 1.1 Å, O at 1.7 Å", "the potential has no spin, and was given La in place of Nd"], "other_endings": ["in the same DFT with SrSnO₃ ending in O, O at 0.4 Å, O at 1.2 Å, Sr₂Sn₂ at 1.6 Å (the cut goes through a plane of O₂, and leaves it partly filled, with O), which ranks 0.01 J/m² behind: valence offset +0.55 eV, conduction offset +3.10 eV, dipole −0.88 eV and work of separation 3.46 J/m², with a bare ionisation energy of 7.94 eV for SrSnO₃ and O–Sn nearest across (its joined cell's furthest atom, of O, moved 2.77 Å; less sure, for a rearranged joined cell)", "another pair of endings ties with the first, in this ranking or in the potential's alone, so its values could have come first"], "bonding": "shortest distance across 2.06 Å (O–Sn, the film's atom first); contacts within 1.17 times their covalent radii and 0.7 Å of both atoms' shortest: O–Sn 4.3 per nm² at 2.06 Å, Sc–O 4.3 per nm² at 2.07 Å, O–Sr 2.2 per nm² at 2.43 Å, Nd–O 6.5 per nm² at 2.44–2.61 Å", "structure": {"cell_A": [[5.719, 0.0, 0.0], [0.0, 8.081, 0.0], [0.0, 0.0, 51.84]], "symbols": "O O O Sr Sn Sn Sr O O O O O O Sr Sn Sn Sr O O O O O O Sr Sn Sn Sr O O O O O O Sr Sn Sn Sr O O O O O O Sr Sn Sn Sr O O O O O O Sr Sn Sn Sr O O O O O O Sr Sn Sn Sr O O O O O O Nd Sc Sc Nd O O O O O O Nd Sc Sc Nd O O O O O O Nd Sc Sc Nd O O O O O O Nd Sc Sc Nd O O O O O O Nd Sc Sc Nd O O O O O O Nd Sc Sc Nd O O O O O O Nd Sc Sc Nd O O O", "substrate_atoms": 70, "positions_from_the_learned_potential_A": [[1.72, 8.01, 6.55], [1.72, 4.11, 6.55], [5.39, 2.02, 7.13], [2.87, 6.06, 7.47], [0.1, 3.99, 7.63], [0.1, 0.05, 7.63], [2.83, 2.02, 7.27], [5.43, 6.06, 7.72], [4.04, 0.22, 8.69], [4.05, 3.82, 8.69], [1.12, 0.26, 9.35], [1.12, 3.78, 9.35], [2.74, 6.06, 10.0], [5.52, 2.02, 10.45], [2.86, 4.04, 10.39], [2.86, 8.08, 10.39], [0.13, 6.06, 10.45], [2.98, 2.02, 10.78], [4.47, 7.8, 11.65], [4.47, 4.32, 11.65], [1.62, 7.8, 12.03], [1.62, 4.32, 12.03], [0.07, 2.02, 12.89], [3.01, 6.06, 13.24], [0.0, 4.04, 13.27], [0.0, 0.0, 13.27], [2.71, 2.02, 13.3], [5.65, 6.06, 13.65], [4.1, 0.28, 14.51], [4.1, 3.76, 14.51], [1.24, 0.28, 14.89], [1.24, 3.76, 14.89], [2.79, 6.06, 15.75], [5.57, 2.02, 16.1], [2.86, 4.04, 16.13], [2.86, 0.0, 16.13], [0.15, 6.06, 16.16], [2.93, 2.02, 16.51], [4.47, 7.8, 17.37], [4.47, 4.32, 17.37], [1.62, 7.8, 17.75], [1.62, 4.32, 17.75], [0.07, 2.02, 18.61], [3.01, 6.06, 18.96], [0.0, 4.04, 18.99], [0.0, 0.0, 18.99], [2.71, 2.02, 19.02], [5.65, 6.06, 19.37], [4.1, 0.28, 20.23], [4.1, 3.76, 20.23], [1.23, 0.28, 20.63], [1.23, 3.76, 20.63], [2.77, 6.06, 21.47], [5.55, 2.02, 21.76], [2.86, 4.04, 21.84], [2.86, 8.08, 21.84], [0.16, 6.06, 21.83], [2.95, 2.02, 22.24], [4.48, 7.76, 23.08], [4.48, 4.37, 23.08], [1.64, 7.79, 23.5], [1.64, 4.34, 23.5], [0.11, 2.02, 24.26], [3.04, 6.06, 24.65], [5.72, 4.02, 24.67], [5.72, 0.02, 24.67], [2.69, 2.02, 24.7], [5.65, 6.06, 25.18], [4.14, 0.36, 25.93], [4.13, 3.68, 25.93], [4.92, 4.13, 45.29], [4.92, 7.99, 45.29], [2.62, 2.02, 45.01], [0.17, 6.07, 44.44], [3.12, 0.09, 44.41], [3.12, 3.96, 44.4], [0.22, 2.03, 44.65], [2.71, 6.06, 44.25], [1.26, 3.7, 43.25], [1.26, 0.34, 43.25], [3.98, 3.71, 42.65], [3.98, 0.33, 42.65], [5.51, 6.06, 42.13], [2.64, 2.02, 41.63], [0.04, 0.01, 41.58], [0.04, 4.03, 41.58], [3.08, 6.06, 41.62], [0.23, 2.02, 41.05], [1.76, 4.48, 40.47], [1.76, 7.64, 40.47], [4.64, 4.4, 39.82], [4.64, 7.72, 39.83], [3.09, 2.02, 39.32], [0.31, 6.06, 38.82], [2.87, 8.08, 38.76], [2.87, 4.04, 38.76], [5.44, 2.02, 38.71], [2.66, 6.06, 38.21], [1.11, 3.68, 37.7], [1.11, 0.36, 37.7], [3.97, 3.68, 37.04], [3.97, 0.36, 37.04], [5.51, 6.06, 36.53], [2.58, 2.02, 36.03], [0.02, 8.08, 35.98], [0.02, 4.04, 35.97], [3.17, 6.06, 35.92], [0.24, 2.02, 35.42], [1.78, 4.4, 34.91], [1.78, 7.72, 34.91], [4.64, 4.4, 34.25], [4.64, 7.72, 34.25], [3.09, 2.02, 33.74], [0.31, 6.06, 33.24], [2.87, 8.08, 33.18], [2.87, 4.04, 33.19], [5.44, 2.02, 33.13], [2.66, 6.06, 32.63], [1.11, 3.68, 32.12], [1.11, 0.36, 32.12], [3.99, 3.61, 31.49], [3.98, 0.43, 31.49], [5.53, 6.06, 30.93], [2.62, 2.02, 30.36], [5.72, 8.08, 30.38], [5.72, 4.04, 30.38], [3.11, 6.06, 30.26], [0.18, 2.02, 29.84], [1.7, 4.41, 29.24], [1.7, 7.71, 29.24], [4.56, 4.47, 28.72], [4.55, 7.65, 28.72], [3.06, 2.02, 28.05], [0.25, 6.06, 27.6], [2.88, 8.06, 27.51], [2.88, 4.06, 27.51], [5.5, 2.02, 27.47], [2.66, 6.06, 27.11], [1.15, 3.71, 26.37], [1.16, 0.34, 26.37]], "relaxed_positions_A": [[1.72, 8.01, 6.55], [1.72, 4.11, 6.55], [5.39, 2.02, 7.13], [2.87, 6.06, 7.47], [0.1, 3.99, 7.63], [0.1, 0.05, 7.63], [2.83, 2.02, 7.27], [5.43, 6.06, 7.72], [4.04, 0.22, 8.69], [4.05, 3.82, 8.69], [1.12, 0.26, 9.35], [1.12, 3.78, 9.35], [2.74, 6.06, 10.0], [5.52, 2.02, 10.45], [2.86, 4.04, 10.39], [2.86, 8.08, 10.39], [0.13, 6.06, 10.45], [2.98, 2.02, 10.78], [4.47, 7.8, 11.65], [4.47, 4.32, 11.65], [1.62, 7.8, 12.03], [1.62, 4.32, 12.03], [0.07, 2.02, 12.89], [3.01, 6.06, 13.24], [0.0, 4.04, 13.27], [0.0, 0.0, 13.27], [2.71, 2.02, 13.3], [5.65, 6.06, 13.65], [4.1, 0.28, 14.51], [4.1, 3.76, 14.51], [1.24, 0.28, 14.89], [1.24, 3.76, 14.89], [2.79, 6.06, 15.75], [5.57, 2.02, 16.1], [2.86, 4.04, 16.13], [2.86, 0.0, 16.13], [0.15, 6.06, 16.16], [2.93, 2.02, 16.51], [4.47, 7.8, 17.37], [4.47, 4.32, 17.37], [1.62, 7.8, 17.75], [1.62, 4.32, 17.75], [0.07, 2.02, 18.61], [3.01, 6.06, 18.96], [0.0, 4.04, 18.99], [0.0, 0.0, 18.99], [2.71, 2.02, 19.02], [5.65, 6.06, 19.37], [4.1, 0.28, 20.23], [4.1, 3.76, 20.23], [1.25, 0.29, 20.6], [1.25, 3.76, 20.6], [2.77, 6.06, 21.45], [5.56, 2.02, 21.78], [2.86, 4.05, 21.85], [2.86, 8.08, 21.85], [0.16, 6.06, 21.86], [2.94, 2.02, 22.22], [4.48, 7.76, 23.07], [4.48, 4.37, 23.07], [1.62, 7.77, 23.47], [1.62, 4.35, 23.47], [0.12, 2.02, 24.22], [3.04, 6.06, 24.65], [5.71, 4.02, 24.69], [5.71, 0.02, 24.69], [2.66, 2.02, 24.72], [5.65, 6.06, 25.19], [4.12, 0.39, 25.9], [4.12, 3.65, 25.9], [4.93, 4.13, 45.18], [4.93, 7.99, 45.19], [2.63, 2.02, 44.9], [0.18, 6.07, 44.34], [3.12, 0.09, 44.3], [3.12, 3.96, 44.3], [0.22, 2.03, 44.54], [2.71, 6.06, 44.15], [1.26, 3.7, 43.15], [1.26, 0.34, 43.15], [3.99, 3.71, 42.55], [3.99, 0.33, 42.54], [5.52, 6.06, 42.02], [2.64, 2.02, 41.53], [0.05, 0.01, 41.48], [0.05, 4.03, 41.48], [3.09, 6.06, 41.52], [0.23, 2.02, 40.94], [1.76, 4.48, 40.37], [1.76, 7.64, 40.37], [4.65, 4.4, 39.72], [4.65, 7.72, 39.72], [3.1, 2.02, 39.21], [0.31, 6.06, 38.71], [2.88, 8.08, 38.66], [2.88, 4.04, 38.66], [5.45, 2.02, 38.61], [2.66, 6.06, 38.11], [1.12, 3.68, 37.6], [1.12, 0.36, 37.6], [3.97, 3.68, 36.93], [3.98, 0.36, 36.93], [5.52, 6.06, 36.43], [2.59, 2.02, 35.92], [0.02, 8.08, 35.87], [0.02, 4.04, 35.87], [3.18, 6.06, 35.82], [0.24, 2.02, 35.32], [1.79, 4.4, 34.81], [1.79, 7.72, 34.81], [4.65, 4.4, 34.14], [4.65, 7.72, 34.15], [3.1, 2.02, 33.64], [0.31, 6.06, 33.14], [2.88, 8.08, 33.08], [2.88, 4.04, 33.08], [5.45, 2.02, 33.03], [2.66, 6.06, 32.53], [1.12, 3.68, 32.02], [1.12, 0.36, 32.02], [3.98, 3.58, 31.37], [3.98, 0.46, 31.37], [5.49, 6.06, 30.88], [2.57, 2.02, 30.35], [5.72, 8.08, 30.31], [5.72, 4.04, 30.31], [3.16, 6.06, 30.21], [0.22, 2.02, 29.73], [1.71, 4.47, 29.19], [1.71, 7.65, 29.19], [4.58, 4.5, 28.64], [4.58, 7.62, 28.64], [3.09, 2.02, 28.06], [0.32, 6.06, 27.6], [2.89, 8.05, 27.51], [2.89, 4.07, 27.51], [5.45, 2.02, 27.44], [2.65, 6.06, 27.05], [1.14, 3.68, 26.37], [1.14, 0.36, 26.37]], "largest_force_eV_per_A": 0.02}, "notes_on_the_results": {"warnings": ["In the slab of NdScO₃, the elements' potentials have shifted from the bulk's by amounts that differ by 0.26 eV, and their mean places its edges."]}, "run_times": ["structure search with the learned potential PET-MAD and D3 (140 atoms): 441 s on 16 vCPUs (AMD EPYC).", "r²SCAN+rVV10 potentials and edges of a bulk crystal in our DFT code, 2 runs (20 atoms): 8 to 15 s each on 16 vCPUs (AMD EPYC).", "HSE06 band edges of a bulk crystal in our DFT code (20 atoms): 12 s on 60 vCPUs (AMD EPYC).", "HSE06 band edges of a bulk crystal in our DFT code (20 atoms): 75 s on 60 vCPUs (AMD EPYC).", "r²SCAN+rVV10 relaxation of a slab in our DFT code, 5 runs (70 to 140 atoms): 70 to 806 s each on 16 vCPUs (AMD EPYC, Intel Xeon).", "r²SCAN+rVV10 single point of a slab in our DFT code, 5 runs (70 to 140 atoms): 42 to 174 s each on 16 vCPUs (AMD EPYC)."]}